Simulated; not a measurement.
{"formula": "LaPtSnSi", "space_group": "P2_1/m", "property": "orbital make-up of the electronic states", "method": {"name": "r²SCAN, with Löwdin's projections of the states", "program": "our DFT code", "known_error": "In our tests on 61 crystals, our DFT code and VASP agreed within 0.05 eV on a centre and 1 point on a share nine times in ten, but another choice of orbitals often changes a share by 10 to 60% of itself, and typically moves a centre by 0.1 eV, or by 0.3 for an early metal's d and 0.7 for a metal's p."}, "notes": ["Our DFT code projects the states on free atoms' orbitals, made orthogonal by Löwdin's method, and our own script averages over energy, so counts and shares are approximate.", "A shell's centre is the mean energy of the middle 80% of its filled states, over all its element's atoms, and its marks are the means around their 10% and 90% points. Its count includes its share of the bonds, so a formally empty shell has one too.", "Energies are from the Fermi level, and states are counted down to −12 eV, or −17 for La 5d, Sn 5s, Sn 5p and Si 3p. A shell may have gaps between its marks, so its centre is a mean and needn't be a level. Weight in a distant band can pull a mark far out, and the centre too.", "Densities of states are of both spins, and are converged to about 5%, except beside narrow peaks and in dips. Those at the Fermi level are averaged over about 0.1 eV, so beside a steep edge they take in its tail.", "The rest of the states lies in shells that aren't named, such as most elements' outer s, or in no orbital, as between the atoms. Most metals' empty p shells aren't projected on, so their neighbours' counts and shares take in part of that weight.", "The d shell of La is wide enough to take in part of the neighbours' states, so its weight in the filled states and at the Fermi level can be too high.", "The f shell of La is empty in the free atom, so its count is mixed in from other states, and its weight in the filled states and at the Fermi level depends much on the projection.", "These states are calculated without spin–orbit coupling, which would split Pt 5d and Sn 5p."], "values": {"filled_shells": {"La 5d": {"electrons_per_atom": 2.2, "centre_eV": -2.64, "lower_mark_eV": -7.9, "upper_mark_eV": -0.5}, "La 4f": {"electrons_per_atom": 0.2, "centre_eV": -1.82, "lower_mark_eV": -5.7, "upper_mark_eV": -0.2}, "Pt 5d": {"electrons_per_atom": 8.9, "centre_eV": -4.35, "lower_mark_eV": -6.3, "upper_mark_eV": -2.4}, "Sn 5s": {"electrons_per_atom": 1.3, "centre_eV": -7.78, "lower_mark_eV": -9.6, "upper_mark_eV": -3.2}, "Sn 5p": {"electrons_per_atom": 2.7, "centre_eV": -2.78, "lower_mark_eV": -6.3, "upper_mark_eV": -0.8}, "Si 3p": {"electrons_per_atom": 2.7, "centre_eV": -3.83, "lower_mark_eV": -7.2, "upper_mark_eV": -0.9}}, "states_at_the_fermi_level_per_eV_per_atom": 0.34, "mean_states_per_eV_per_atom_in_ranges_from_the_fermi_level": {"−1.5 to 0 eV": 0.5, "−0.3 to 0 eV": 0.34, "0 to 0.3 eV": 0.32, "0 to 1.5 eV": 0.39}, "shares_at_the_fermi_level_percent": {"La 5d": 35, "Sn 5p": 22, "Si 3p": 14, "Pt 5d": 11, "La 4f": 7, "Sn 5s": 2, "the rest": 8}, "states_at_the_fermi_level_per_eV_per_atom_of_its_element": {"La 5d": 0.48, "La 4f": 0.1, "Pt 5d": 0.15, "Sn 5s": 0.029, "Sn 5p": 0.3, "Si 3p": 0.2}}, "structure": {"cell": {"a": 4.425, "b": 4.469, "c": 9.352, "beta": 102.54}, "sites": [["La", "2e", 0.1355, 0.25, 0.2411], ["Pt", "2e", 0.3068, 0.25, 0.6154], ["Sn", "2e", 0.41, 0.25, 0.9097], ["Si", "2e", 0.7537, 0.25, 0.4986]], "relaxed_in": "r²SCAN", "starting_structure": "a guess, made by putting other elements into another crystal's structure, and relaxing or resizing it with learned potentials"}, "ground_state": {"method": "r²SCAN", "program": "our DFT code", "energy_above_hull_meV_per_atom": 0, "magnetic_order": "none"}, "notes_on_the_results": {"notes": ["Within 1.5 eV of the Fermi level the density of states, per eV and atom and averaged over about 0.1 eV, is highest (0.99) at the upper end of that range. Within 1.5 eV of the Fermi level it is lowest (0.18) at +0.65 eV."]}, "run_times": {"this_property": ["Our DFT code, r²SCAN single point with density of states (8 atoms, 256 k-points, 1,800-point k-mesh for the density of states): 30 s on 16 vCPUs (AMD EPYC)."]}}